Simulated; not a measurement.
{"series": "Adsorption of AlCl3 on monoclinic HfO₂(001), beyond DFT", "what_changes": "how the surface is ended", "about": "These values are gathered from the members' own records, and the series may have further members that aren't given here. A pair of members is compared in the methods that have both. The methods disagree on it if two put it in opposite orders, each by more than any stated margin, and it's otherwise too close to tell if one is within that margin. Signs are counted likewise. A percentage is null where the mean size is within the margin. Agreement between methods doesn't show that they're right.", "quantities": [{"quantity": "adsorption energy, in eV", "methods_and_checks": ["Plane-wave PAW DFT, with one adsorbate in a periodic slab's cell. A learned potential proposed the poses, r²SCAN+rVV10 relaxed the best, and the other functionals took its lowest structure, which they relaxed again on metals and left as it was elsewhere, so another form may be lower in them. Each value is for the lowest structure found in which the adsorbate stays whole, counted from the clean slab and the free adsorbate, and is negative for binding. A member that reacted in every start, or in effect in its lowest structure, is missing. Reactions weren't searched for and no barrier was calculated, so a member with no remark on a lower product may be only metastable too. Members can also differ in their cell, as each one's coverage shows, and unlike surfaces in their slab's thickness and in how fully they're ended. The methods beyond DFT are single points on r²SCAN+rVV10's structures. The RPA takes the whole slab and PBEsol's orbitals, and rSE adds renormalised single excitations. A CCSD(T)-corrected value is RPA+rSE's on the slab, or failing that r²SCAN+rVV10's, plus CCSD(T)'s difference from it on a capped cluster."], "members": [{"member": "bare monoclinic HfO₂(001)", "note": "0.9 per nm²; Cl bonded to the surface's Hf at 2.54 Å; counted from a metastable form of the clean slab; counted from the monomer, though its vapour can be largely dimers; the search also met a lower product of a reaction, at -5.08 eV in r²SCAN+rVV10; in r²SCAN+rVV10 its class is unchecked against measurements; in RPA+rSE its class is unchecked against measurements", "RPA+rSE": -3.6, "RPA": -3.38, "r²SCAN+rVV10": -3.65, "rev-vdW-DF2": -3.08, "RPBE-D3": -2.55, "HSE06-D3": -3.84, "ωB97M-V": -3.74}, {"member": "fluorinated monoclinic HfO₂(001), with 7.6 bridging F per nm²", "note": "0.9 per nm²; Al bonded to the surface's O at 1.77 Å; counted from a metastable form of the clean slab; counted from the monomer, though its vapour can be largely dimers; in r²SCAN+rVV10 its class is unchecked against measurements; in RPA+rSE its class is unchecked against measurements", "RPA+rSE": -2.36, "RPA": -2.16, "r²SCAN+rVV10": -2.41, "rev-vdW-DF2": -2.02, "RPBE-D3": -1.72, "HSE06-D3": -2.52, "ωB97M-V": -2.48}, {"member": "aminated monoclinic HfO₂(001), with 3.8 bridging NH₂ and 3.8 bridging OH per nm²", "note": "0.9 per nm²; Al bonded to the surface's O at 1.79 Å, hydrogen-bonded; counted from a metastable form of the clean slab; counted from the monomer, though its vapour can be largely dimers; in r²SCAN+rVV10 its class is unchecked against measurements; in RPA+rSE its class is unchecked against measurements", "RPA+rSE": -2.49, "RPA": -2.31, "r²SCAN+rVV10": -2.59, "rev-vdW-DF2": -2.23, "RPBE-D3": -2.18, "HSE06-D3": -2.8, "ωB97M-V": -2.66}, {"member": "hydroxylated monoclinic HfO₂(001), with 7.6 bridging OH per nm²", "note": "0.9 per nm²; Al bonded to the surface's O at 1.76 Å, hydrogen-bonded; counted from the monomer, though its vapour can be largely dimers; the search also met a lower product of a reaction, at -3.35 eV in r²SCAN+rVV10; in r²SCAN+rVV10 its class is unchecked against measurements; in RPA+rSE its class is unchecked against measurements", "RPA+rSE": -2.69, "RPA": -2.55, "r²SCAN+rVV10": -2.82, "rev-vdW-DF2": -2.44, "RPBE-D3": -2.29, "HSE06-D3": -3.0, "ωB97M-V": -2.87}], "agreement": {"margin": 0.05, "all methods": {"on_each_member's_sign": {"agree": 4, "disagree": 0}, "on_each_pair's_order": {"agree": 6, "disagree": 0}}, "RPA against RPA+rSE": {"on_each_member's_sign": {"agree": 4, "disagree": 0}, "on_each_pair's_order": {"agree": 6, "disagree": 0}, "mean_difference": 0.185, "mean_absolute_difference_as_percent_of_the_mean_size": 6.6, "mean_absolute_difference_in_changes_between_members_as_percent_of_their_mean_size": 6.6}, "r²SCAN+rVV10 against RPA+rSE": {"on_each_member's_sign": {"agree": 4, "disagree": 0}, "on_each_pair's_order": {"agree": 6, "disagree": 0}, "mean_difference": -0.0825, "mean_absolute_difference_as_percent_of_the_mean_size": 3.0, "mean_absolute_difference_in_changes_between_members_as_percent_of_their_mean_size": 7.4}, "rev-vdW-DF2 against RPA+rSE": {"on_each_member's_sign": {"agree": 4, "disagree": 0}, "on_each_pair's_order": {"agree": 6, "disagree": 0}, "mean_difference": 0.343, "mean_absolute_difference_as_percent_of_the_mean_size": 12.3, "mean_absolute_difference_in_changes_between_members_as_percent_of_their_mean_size": 22.7}, "RPBE-D3 against RPA+rSE": {"on_each_member's_sign": {"agree": 4, "disagree": 0}, "on_each_pair's_order": {"agree": 6, "disagree": 0}, "mean_difference": 0.6, "mean_absolute_difference_as_percent_of_the_mean_size": 21.5, "mean_absolute_difference_in_changes_between_members_as_percent_of_their_mean_size": 62.8}, "HSE06-D3 against RPA+rSE": {"on_each_member's_sign": {"agree": 4, "disagree": 0}, "on_each_pair's_order": {"agree": 6, "disagree": 0}, "mean_difference": -0.255, "mean_absolute_difference_as_percent_of_the_mean_size": 9.2, "mean_absolute_difference_in_changes_between_members_as_percent_of_their_mean_size": 13.3}, "ωB97M-V against RPA+rSE": {"on_each_member's_sign": {"agree": 4, "disagree": 0}, "on_each_pair's_order": {"agree": 6, "disagree": 0}, "mean_difference": -0.153, "mean_absolute_difference_as_percent_of_the_mean_size": 5.5, "mean_absolute_difference_in_changes_between_members_as_percent_of_their_mean_size": 5.4}}}]}